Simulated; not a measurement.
{"formula": "RbNaIn4", "space_group": "P6/mmm", "property": "Bader charges", "method": {"name": "r²SCAN, with Bader's analysis of the density", "program": "our DFT code", "known_error": "In our tests on over 100 crystals, our DFT code's and VASP's mean charges of an element differed by 0.01 e in the median, and by about 0.3 e at most, in perchlorates, where our DFT code's match a calculation with all the electrons."}, "notes": ["A Bader charge is not an oxidation state: in a salt it's usually smaller, and in an alloy it also counts how the atoms share the space.", "Our own script averages the atoms' charges, and gives any maximum of the density on a bond between two like atoms of a non-metal or metalloid to those atoms.", "Electrons between the atoms, as in an electride, count as an atom's unless the density has a maximum there."], "structure": {"cell": {"a": 5.045, "c": 8.76}, "sites": [["Rb", "1a", 0, 0, 0], ["Na", "1b", 0, 0, 0.5], ["In", "4h", "1/3", "2/3", 0.3102]], "relaxed_in": "r²SCAN", "starting_structure": "a guess, made by putting other elements into another crystal's structure, and relaxing or resizing it with learned potentials"}, "values": {"mean_charges_e": {"Rb": 0.73, "Na": 0.82, "In": -0.39}, "mean_basin_volumes_Å3": {"Rb": 31.9, "Na": 9.8, "In": 37.8}}, "ground_state": {"method": "r²SCAN", "program": "our DFT code", "energy_above_hull_meV_per_atom": 19, "magnetic_order": "none"}, "run_times": {"this_property": ["Our DFT code, r²SCAN single point with Bader charges (6 atoms, 600 k-points): 16 s on 4 vCPUs (Intel Xeon)."]}}